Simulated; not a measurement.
{"series": "Single impacts of H on a rearranged form of amorphous Si₃N₄ with F and NH, along the normal, aimed at a point 0.1 Å from the highest Si atom", "what_changes": "the impact's energy", "about": "These values are gathered from the members' own records, and the series may have further members that aren't given here. A pair of members is compared in the methods that have both. The methods disagree on it if two put it in opposite orders, each by more than any stated margin, and it's otherwise too close to tell if one is within that margin. Signs are counted likewise. A percentage is null where the mean size is within the margin. Agreement between methods doesn't show that they're right.", "quantities": [{"quantity": "the share of its energy that the projectile takes away, in %", "methods_and_checks": ["Each value is from one trajectory of a neutral atom into a slab at rest, by Born–Oppenheimer dynamics in VASP in the functional that is named. It hasn't been checked against measurements. The periodic cells are small, which can change what leaves and the damage. Such cells were tested against much larger ones with Ar, on a learned potential. Where either cell lost an atom off its top, both lost as many in about 70%. The counts of broken bonds differed by 28% of their mean. Bonds are judged by distance."], "members": [{"member": "5 eV", "note": "In r²SCAN: The H is reflected, and keeps 3.37 eV (67.4% of its energy). Nothing else leaves within 116 fs. No bond is left broken or new. Its own record lists a doubt.", "r²SCAN": 67.4}, {"member": "25 eV", "note": "In r²SCAN: The H is reflected, and keeps 21.46 eV (85.9% of its energy). Nothing else leaves within 78 fs. No bond is left broken or new.", "r²SCAN": 85.9}]}, {"quantity": "the projectile's greatest depth beneath the host's highest atom, in Å", "methods_and_checks": ["Each value is from one trajectory of a neutral atom into a slab at rest, by Born–Oppenheimer dynamics in VASP in the functional that is named. It hasn't been checked against measurements."], "members": [{"member": "5 eV", "note": "Its own record lists a doubt.", "r²SCAN": -0.46}, {"member": "25 eV", "r²SCAN": 0.66}]}, {"quantity": "the greatest kinetic energy of any of the slab's atoms, in eV", "methods_and_checks": ["Each value is from one trajectory of a neutral atom into a slab at rest, by Born–Oppenheimer dynamics in VASP in the functional that is named. It hasn't been checked against measurements."], "members": [{"member": "5 eV", "note": "Its own record lists a doubt.", "r²SCAN": 0.7}, {"member": "25 eV", "r²SCAN": 1.7}]}, {"quantity": "the potential energy at the step with the greatest force on the projectile, in eV", "methods_and_checks": ["Single points in VASP on structures from one r²SCAN trajectory for each member, counted from the slab at rest and the projectile far away. All the methods share those structures, and what an impact leaves is partly chance, so their agreement doesn't make a jump between members a trend. No such energy has been checked against a measurement."], "members": [{"member": "5 eV", "note": "Its own record lists a doubt.", "r²SCAN": 3.85, "r²SCAN+rVV10": 3.78, "PBEsol": 3.44, "RPBE": 3.91}, {"member": "25 eV", "r²SCAN": 19.51, "r²SCAN+rVV10": 19.49, "PBEsol": 19.23, "RPBE": 19.61}], "agreement": {"margin": 0.2, "all methods": {"on_each_member's_sign": {"agree": 2, "disagree": 0}, "on_each_pair's_order": {"agree": 1, "disagree": 0}}, "r²SCAN+rVV10 against r²SCAN": {"on_each_member's_sign": {"agree": 2, "disagree": 0}, "on_each_pair's_order": {"agree": 1, "disagree": 0}, "mean_difference": -0.045, "mean_absolute_difference_as_percent_of_the_mean_size": 0.4, "mean_absolute_difference_in_changes_between_members_as_percent_of_their_mean_size": 0.3}, "PBEsol against r²SCAN": {"on_each_member's_sign": {"agree": 2, "disagree": 0}, "on_each_pair's_order": {"agree": 1, "disagree": 0}, "mean_difference": -0.345, "mean_absolute_difference_as_percent_of_the_mean_size": 3.0, "mean_absolute_difference_in_changes_between_members_as_percent_of_their_mean_size": 0.8}, "RPBE against r²SCAN": {"on_each_member's_sign": {"agree": 2, "disagree": 0}, "on_each_pair's_order": {"agree": 1, "disagree": 0}, "mean_difference": 0.08, "mean_absolute_difference_as_percent_of_the_mean_size": 0.7, "mean_absolute_difference_in_changes_between_members_as_percent_of_their_mean_size": 0.3}}}]}